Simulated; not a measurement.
{"material": "P6₃/mmc Ti₃SiC₂(0001) on P6₃/mmc InSe(0001)", "family": "metals on semiconductors and insulators", "design": {"substrate": "InSe", "film": "Ti3SiC2", "fit": 1}, "method": "One abrupt interface between two stoichiometric slabs in vacuum, at 0 K, with the film strained to the substrate. Indices are on the axes of each space group's standard setting. Each crystal was relaxed beforehand in r²SCAN+rVV10 in VASP. The learned potential PET-MAD ranked its faces and endings, and with D3 chose the arrangement, and but for magnetic metals and some other magnets set the film's thinning and inner displacements and each slab's far face, which DFT holds as they are. r²SCAN+rVV10 in our DFT code (PAW, 480 eV, dipole correction) relaxed up to 6 Å on each side of the interface, and the same atoms of each slab alone, for up to three pairs of endings. The values are those of the pair with the highest work of separation less the cost of its two cuts, which is the potential's less what the bare slabs gain in DFT. Band edges are those of the unstrained bulk crystals in HSE06, plus any spin–orbit shift from r²SCAN in VASP, lined up by the atoms' potentials in each slab's middle, and followed to the interface along any field there.", "check_against_measurements": {"summary": "The barriers were compared with published measurements on 249 pairs, whatever face was measured and with a pair's two barriers related by its measured gap, and were 0.45 eV off for electrons and 0.53 for holes (root mean square), with the largest misses on wide gaps. Their differences between two substrates under one metal beat predicting none, though for electrons only narrowly without the gaps of over 5 eV, but those between two metals on one substrate didn't: they were 0.44 eV off against 0.38, though 70% of those measured at 0.2 eV or more had the right sign. The works were compared with those of 62 pairs, mostly from liquid drops on ceramics or glass and then raised by 28% (the median by which the solid metals' calculated surface energies exceed their liquids' measured surface tensions), and were 0.76 J/m² too high on average, most of all on nitrides, SiC and diamond, and their differences were worse than predicting none (1.04 against 0.54 J/m²). The dipole is unchecked. Where two metals' barriers were calculated to differ by 0.65 eV or more, the measured difference was typically a third of that, so a ranking of metals is the calculation's, and may not hold in real contacts. The 25 electron barriers that were calculated at 0.6 eV or less, with 1.5 eV or more for holes, were 0.5 eV too low on average. About a fifth of the library was added after this comparison: most of its magnets, ordered alloys and semimetals, every crystal of over 24 atoms, and those with Pr, Nd or a noble gas. Eleven electron barriers with those metals, seven of them Cr's, were then 0.77 eV off, or 0.43 without Cr on BN, which was 2.2 eV too low. Three more were stopped unfinished.", "properties": {"electron barrier": {"bar": "missed, with an error in a change of substrate of 0.63 eV, against a bar of 0.40 and 1.31 for predicting no change", "least_change_taken_as_resolved": "0.65 eV"}, "hole barrier": {"bar": "missed, with an error in a change of substrate of 0.80 eV, against a bar of 0.40 and 1.71 for predicting no change", "least_change_taken_as_resolved": "0.8 eV"}}, "failed": {"a barrier's change between two metals on one substrate": "an error of 0.44 eV, against a bar of 0.40 and 0.38 for predicting no change", "work of separation": "an error in a change of 1.04 J/m², against a bar of 0.45 and 0.54 for predicting no change"}}, "known_limit": "Against measurements of liquid metals on crystals with a gap, this method's works of separation did worse than predicting no change. They are those of ideal, clean faces, and can be many times the measured ones, above all on diamond, SiC and nitrides.", "warnings": ["Nothing tests how far the two crystals would react in time, or whether this interface could be grown. Other faces, endings or oxygen contents can give very different values."], "caution": "Some of these results are doubtful; see the notes after them.", "substrate": {"formula": "InSe", "space_group": "P6_3/mmc", "lattice_lengths_A": [4.026, 4.026, 16.911], "face": "(0001)", "cells_in_the_ending": 1, "outer_planes_before_relaxing": "Se, In at 1.3 Å", "on_the_relaxed_bare_face": "each element's outermost atom lies at a depth of 0.0 Å for Se and 1.3 Å for In", "hse06_gap_eV": 1.12, "r2scan_rvv10_gap_without_spin_orbit_coupling_eV": 0.81, "spin_orbit_coupling_included": true, "bare_ionisation_energy_eV": 5.69, "bare_electron_affinity_eV": 4.57}, "film": {"formula": "Ti3SiC2", "space_group": "P6_3/mmc", "lattice_lengths_A": [3.066, 3.066, 17.651], "face": "(0001)", "cells_in_the_ending": 1, "outer_planes_before_relaxing": "Ti, C at 1.1 Å, Ti at 2.4 Å", "on_the_relaxed_bare_face": "each element's outermost atom lies at a depth of 0.0 Å for Ti, 1.0 Å for C and 6.8 Å for Si", "note": "The lattice lengths are the unstrained crystal's, and the bare levels the strained film's.", "bare_work_function_eV": 4.85}, "fit": "7 cells of Ti₃SiC₂(0001) on 4 of InSe(0001), with [1-540] along [11-20], in 56.1 Å² and 132 atoms; the film is strained by −0.8% and −0.8% in the plane and +0.5% along its normal", "values": {"electron_barrier_eV": 0.62, "hole_barrier_eV": 0.5, "work_of_separation_J_per_m2": 2.55, "shortest_distance_across_A": 2.44, "interface_dipole_eV": -0.35}, "standard_errors": {}, "definitions": {"electron_barrier_eV": "The substrate's conduction edge less the Fermi level.", "hole_barrier_eV": "The Fermi level less the substrate's valence edge.", "work_of_separation_J_per_m2": "The energy to part the interface into two relaxed slabs, with the film still strained.", "shortest_distance_across_A": "The shortest distance between an atom of the substrate and one of the film.", "interface_dipole_eV": "How far joining raises the film's levels against the substrate's, from where a common vacuum level puts them."}, "search": ["the learned potential PET-MAD, with D3's dispersion, relaxed 32 placings of 2 pairs of endings, and has a work of separation of 2.77 J/m² for this one", "InSe ends, before relaxing and in one cell of its face, in Se, In at 1.3 Å", "Ti₃SiC₂ ends, before relaxing and in one cell of its face, in Ti, C at 1.1 Å, Ti at 2.4 Å"], "other_endings": [], "bonding": "shortest distance across 2.44 Å (Ti–Se, the film's atom first); contacts within 1.17 times their covalent radii and 0.7 Å of both atoms' shortest: Ti–Se 21.4 per nm² at 2.44–2.84 Å", "structure": {"cell_A": [[8.051, 0.0, 0.0], [-4.026, 6.973, 0.0], [0.0, 0.0, 53.76]], "symbols": "Se In In Se Se In In Se Se In In Se Se In In Se Se In In Se Se In In Se Se In In Se Se In In Se Se In In Se Se In In Se Se In In Se Se In In Se Si Ti C Ti C Ti Si Ti C Ti C Ti Si Ti C Ti C Ti Si Ti C Ti C Ti Si Ti C Ti C Ti Si Ti C Ti C Ti Si Ti C Ti C Ti Si Ti C Ti C Ti Si Ti C Ti C Ti Si Ti C Ti C Ti Si Ti C Ti C Ti Si Ti C Ti C Ti Si Ti C Ti C Ti Si Ti C Ti C Ti", "substrate_atoms": 48, "positions_from_the_learned_potential_A": [[0.01, 2.33, 6.78], [2.02, 1.17, 8.04], [2.01, 1.16, 10.84], [0.0, 2.32, 12.11], [2.01, 1.16, 15.24], [0.0, 2.32, 16.51], [0.0, 2.32, 19.3], [2.01, 1.16, 20.57], [0.0, 2.32, 23.69], [2.0, 1.17, 24.99], [2.1, 3.49, 27.12], [1.54, 6.02, 29.23], [-2.01, 5.82, 6.78], [0.01, 4.66, 8.04], [0.0, 4.65, 10.84], [-2.01, 5.81, 12.11], [0.0, 4.65, 15.24], [-2.01, 5.81, 16.51], [-2.01, 5.81, 19.3], [0.0, 4.65, 20.57], [-2.01, 5.81, 23.69], [-0.0, 4.65, 25.03], [3.99, 0.11, 27.11], [4.0, 2.31, 29.19], [4.03, 2.33, 6.78], [6.04, 1.17, 8.04], [6.04, 1.16, 10.84], [4.03, 2.32, 12.11], [6.04, 1.16, 15.24], [4.03, 2.32, 16.51], [4.03, 2.32, 19.3], [6.04, 1.16, 20.57], [4.03, 2.32, 23.69], [6.03, 1.15, 24.98], [6.03, 3.41, 27.11], [-2.04, 5.31, 29.24], [2.02, 5.82, 6.78], [4.03, 4.66, 8.04], [4.03, 4.65, 10.84], [2.01, 5.81, 12.11], [4.03, 4.65, 15.24], [2.01, 5.81, 16.51], [2.01, 5.81, 19.3], [4.03, 4.65, 20.57], [2.01, 5.81, 23.69], [4.04, 4.65, 24.99], [-4.02, 6.96, 27.38], [0.39, 2.58, 29.23], [-1.75, 4.98, 46.98], [5.15, 3.64, 44.86], [4.57, 5.3, 43.73], [-1.76, 4.97, 42.45], [5.15, 3.64, 41.16], [4.57, 5.3, 40.05], [-1.75, 4.97, 38.01], [4.57, 5.3, 35.98], [5.15, 3.64, 34.87], [-1.74, 4.96, 33.57], [4.59, 5.29, 32.32], [5.12, 3.65, 31.18], [4.0, 6.97, 46.98], [2.84, 5.63, 44.86], [6.3, 0.32, 43.73], [4.0, 6.96, 42.45], [2.85, 5.63, 41.16], [6.3, 0.32, 40.05], [4.0, 6.96, 38.01], [6.29, 0.32, 35.98], [2.84, 5.63, 34.88], [3.99, 6.96, 33.61], [6.28, 0.31, 32.31], [2.84, 5.64, 31.29], [3.42, 3.98, 46.98], [2.27, 2.64, 44.86], [1.69, 4.3, 43.73], [3.42, 3.97, 42.45], [2.27, 2.64, 41.16], [1.7, 4.3, 40.05], [3.42, 3.97, 38.01], [1.69, 4.3, 35.98], [2.27, 2.64, 34.87], [3.42, 3.96, 33.58], [1.69, 4.29, 32.24], [2.27, 2.62, 31.18], [5.72, 1.99, 46.98], [4.57, 0.65, 44.86], [4.0, 2.31, 43.73], [5.72, 1.98, 42.45], [4.57, 0.65, 41.16], [4.0, 2.31, 40.05], [5.72, 1.98, 38.01], [3.99, 2.31, 35.98], [4.57, 0.65, 34.87], [5.71, 1.98, 33.58], [3.99, 2.31, 32.32], [4.59, 0.67, 31.18], [1.12, 5.97, 46.98], [-0.03, 4.63, 44.86], [-0.61, 6.29, 43.73], [1.12, 5.96, 42.45], [-0.03, 4.63, 41.16], [-0.6, 6.29, 40.05], [1.12, 5.96, 38.01], [-0.61, 6.3, 35.98], [-0.03, 4.64, 34.87], [1.1, 5.95, 33.57], [-0.59, 6.29, 32.24], [-0.03, 4.64, 31.05], [0.55, 2.98, 46.98], [-0.61, 1.65, 44.86], [-1.18, 3.3, 43.73], [0.54, 2.97, 42.45], [-0.6, 1.65, 41.16], [-1.18, 3.31, 40.05], [0.55, 2.98, 38.01], [-1.18, 3.31, 35.98], [-0.61, 1.65, 34.88], [0.54, 3.0, 33.57], [-1.19, 3.32, 32.24], [-0.59, 1.65, 31.28], [2.85, 0.99, 46.98], [-2.33, 6.63, 44.86], [1.12, 1.31, 43.73], [2.84, 0.98, 42.45], [-2.33, 6.63, 41.16], [1.12, 1.31, 40.05], [2.85, 0.98, 38.01], [1.12, 1.32, 35.98], [-2.33, 6.62, 34.88], [2.85, 0.99, 33.58], [1.12, 1.34, 32.31], [-2.34, 6.62, 31.29]], "relaxed_positions_A": [[0.01, 2.33, 6.78], [2.02, 1.17, 8.04], [2.01, 1.16, 10.84], [0.0, 2.32, 12.11], [2.01, 1.16, 15.24], [0.0, 2.32, 16.51], [0.0, 2.32, 19.3], [2.01, 1.16, 20.57], [0.0, 2.32, 23.69], [2.0, 1.18, 24.99], [2.0, 3.49, 27.04], [1.51, 6.05, 29.25], [-2.01, 5.82, 6.78], [0.01, 4.66, 8.04], [0.0, 4.65, 10.84], [-2.01, 5.81, 12.11], [0.0, 4.65, 15.24], [-2.01, 5.81, 16.51], [-2.01, 5.81, 19.3], [0.0, 4.65, 20.57], [-2.01, 5.81, 23.69], [-0.01, 4.65, 25.02], [3.98, 0.07, 27.06], [4.02, 2.32, 29.21], [4.03, 2.33, 6.78], [6.04, 1.17, 8.04], [6.04, 1.16, 10.84], [4.03, 2.32, 12.11], [6.04, 1.16, 15.24], [4.03, 2.32, 16.51], [4.03, 2.32, 19.3], [6.04, 1.16, 20.57], [4.03, 2.32, 23.69], [6.03, 1.14, 25.01], [5.95, 3.48, 27.05], [-2.02, 5.28, 29.26], [2.02, 5.82, 6.78], [4.03, 4.66, 8.04], [4.03, 4.65, 10.84], [2.01, 5.81, 12.11], [4.03, 4.65, 15.24], [2.01, 5.81, 16.51], [2.01, 5.81, 19.3], [4.03, 4.65, 20.57], [2.01, 5.81, 23.69], [4.04, 4.66, 25.0], [-4.08, 7.02, 27.28], [0.45, 2.54, 29.24], [-1.75, 4.97, 46.97], [5.15, 3.63, 44.85], [4.58, 5.29, 43.72], [-1.75, 4.96, 42.44], [5.15, 3.63, 41.15], [4.58, 5.29, 40.03], [-1.75, 4.96, 38.0], [4.58, 5.3, 35.97], [5.15, 3.64, 34.86], [-1.74, 4.96, 33.57], [4.6, 5.29, 32.31], [5.14, 3.64, 31.19], [4.0, 6.97, 46.97], [2.85, 5.63, 44.85], [6.3, 0.31, 43.72], [4.0, 6.96, 42.44], [2.85, 5.63, 41.15], [6.3, 0.31, 40.03], [4.0, 6.96, 38.0], [6.3, 0.32, 35.97], [2.85, 5.63, 34.86], [4.0, 6.96, 33.62], [6.28, 0.3, 32.3], [2.87, 5.66, 31.25], [3.43, 3.98, 46.97], [2.28, 2.64, 44.85], [1.7, 4.3, 43.72], [3.43, 3.97, 42.44], [2.28, 2.64, 41.15], [1.7, 4.3, 40.03], [3.43, 3.97, 38.0], [1.7, 4.3, 35.97], [2.27, 2.64, 34.86], [3.43, 3.97, 33.58], [1.7, 4.3, 32.24], [2.29, 2.64, 31.19], [5.73, 1.99, 46.97], [4.58, 0.65, 44.85], [4.0, 2.31, 43.72], [5.73, 1.98, 42.44], [4.58, 0.65, 41.15], [4.0, 2.31, 40.03], [5.73, 1.98, 38.0], [4.0, 2.31, 35.97], [4.57, 0.65, 34.86], [5.72, 1.98, 33.58], [4.0, 2.31, 32.32], [4.57, 0.65, 31.2], [1.13, 5.97, 46.97], [-0.02, 4.63, 44.85], [-0.6, 6.29, 43.72], [1.13, 5.96, 42.44], [-0.02, 4.63, 41.15], [-0.6, 6.29, 40.03], [1.13, 5.96, 38.0], [-0.6, 6.29, 35.97], [-0.03, 4.64, 34.85], [1.12, 5.95, 33.57], [-0.6, 6.29, 32.24], [-0.03, 4.64, 31.1], [0.55, 2.98, 46.97], [-0.6, 1.64, 44.85], [-1.17, 3.3, 43.72], [0.55, 2.97, 42.44], [-0.6, 1.64, 41.15], [-1.17, 3.3, 40.03], [0.55, 2.97, 38.0], [-1.18, 3.31, 35.97], [-0.6, 1.65, 34.86], [0.55, 2.99, 33.57], [-1.18, 3.3, 32.23], [-0.58, 1.61, 31.25], [2.85, 0.99, 46.97], [-2.32, 6.62, 44.85], [1.13, 1.31, 43.72], [2.85, 0.98, 42.44], [-2.32, 6.62, 41.15], [1.13, 1.31, 40.03], [2.85, 0.98, 38.0], [1.13, 1.31, 35.97], [-2.32, 6.63, 34.86], [2.85, 0.99, 33.58], [1.12, 1.34, 32.31], [-2.37, 6.63, 31.26]], "largest_force_eV_per_A": 0.036}, "notes_on_the_results": {"warnings": ["The joined cell has rearranged, moving an atom of Se in InSe by 4.4 Å, and another search could end elsewhere."]}, "run_times": ["structure search with the learned potential PET-MAD and D3 (132 atoms): 347 s on 16 vCPUs (AMD EPYC).", "r²SCAN+rVV10 potentials and edges of a bulk crystal in our DFT code (8 atoms): 8 s on 16 vCPUs (Intel Xeon).", "HSE06 band edges of a bulk crystal in our DFT code (8 atoms): 14 s on 16 vCPUs (Intel Xeon).", "r²SCAN+rVV10 relaxation of a slab in our DFT code, 3 runs (48 to 132 atoms): 35 to 408 s each on 16 vCPUs (AMD EPYC, Intel Xeon).", "r²SCAN+rVV10 single point of a slab in our DFT code (132 atoms): 414 s on 60 vCPUs (Intel Xeon).", "r²SCAN+rVV10 single point of a slab in our DFT code, 2 runs (48 to 84 atoms): 116 to 120 s each on 16 vCPUs (AMD EPYC)."]}